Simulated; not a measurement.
{"material": "amorphous Ge₃₇As₁₇Se₄₆", "family": "chalcogenide glasses", "design": {"Ge": 37, "As": 17, "Sb": 0, "Si": 0, "Ga": 0, "chalcogens": {"Se": 100}}, "nominal_atomic_percent": {"Ge": 37, "As": 17, "Se": 46.0}, "method": "One small cell of this glass, which a learned potential quenched from the melt. r²SCAN-D3 in the DFT code relaxed the atoms without spin, in a cell whose volume the potential had set, and HSE06 was run on the result. A gap lies between a cell's highest filled and lowest empty levels at Γ. The gap without tail states leaves about four orbitals per hundred atoms out of each band. The formation energy is from the elements' crystals, with no correction. The quench is many orders of magnitude faster than any real melt's, and the glass has no hydrogen or pores, so a deposited film may be denser or lighter. This composition may crystallise or unmix when it is really melted. In tests r²SCAN-D3 lowered the potential's resting cells by 20 to 75 meV/atom, so the potential's structures are approximate.", "check_against_measurements": "None of these values has been checked against measurements.", "atoms_in_the_cell": {"As": 14, "Ge": 30, "Se": 38}, "shows_crystalline_order": false, "formation_energy_ev_per_atom": -0.09, "r2scan_gap_ev": 0.865, "r2scan_gap_without_tail_states_ev": 1.353, "hse06_gap_ev": 1.223, "hse06_gap_without_tail_states_ev": 1.781, "relaxation": {"converged": true, "steps": 17, "energy_change_ev": -3.056, "largest_force_left_ev_per_angstrom": 0.038}, "structure_from_the_learned_potential": {"cubic_cell_side_angstrom": 13.164, "positions_angstrom": {"As": [[12.558, 4.747, 3.783], [4.735, 4.691, 4.857], [10.109, 0.192, 5.322], [11.943, 11.468, 1.961], [0.354, 6.773, 4.889], [1.988, 1.612, 5.967], [7.015, 7.466, 8.658], [12.49, 9.318, 2.979], [12.675, 7.914, 0.973], [3.606, 8.348, 6.636], [3.595, 0.176, 4.714], [10.963, 8.611, 10.32], [7.665, 13.092, 5.845], [3.109, 6.663, 10.0]], "Ge": [[4.049, 7.047, 4.604], [2.981, 12.053, 0.19], [9.402, 2.318, 4.359], [9.77, 11.575, 12.83], [0.536, 12.674, 3.208], [1.802, 0.426, 10.046], [6.736, 5.756, 0.561], [9.793, 3.03, 7.732], [4.749, 6.732, 8.127], [3.534, 1.509, 2.494], [11.355, 7.705, 6.505], [10.506, 8.453, 4.2], [3.026, 2.605, 9.528], [9.98, 12.083, 3.248], [6.891, 8.774, 5.112], [4.282, 5.288, 11.674], [12.359, 2.846, 10.226], [10.647, 8.079, 12.712], [7.156, 1.092, 11.247], [1.014, 9.743, 8.561], [8.644, 1.904, 0.966], [2.436, 3.838, 4.936], [10.98, 4.935, 10.664], [4.685, 8.853, 13.05], [8.309, 1.052, 7.995], [9.317, 12.304, 9.263], [6.53, 9.986, 8.68], [11.466, 5.938, 1.86], [5.443, 1.757, 12.927], [11.967, 12.218, 9.7]], "Se": [[3.415, 12.139, 11.011], [4.952, 4.509, 7.249], [9.903, 5.72, 12.761], [13.087, 1.208, 4.751], [4.098, 6.361, 0.633], [9.18, 4.861, 9.11], [2.549, 9.839, 0.806], [1.177, 4.124, 9.826], [1.443, 4.058, 2.757], [9.234, 2.11, 11.843], [8.791, 10.508, 7.807], [0.835, 12.302, 8.205], [9.899, 4.204, 5.662], [12.424, 6.75, 9.965], [7.051, 1.911, 4.612], [6.588, 5.212, 11.316], [1.308, 5.303, 6.512], [10.447, 2.709, 2.253], [8.298, 12.713, 1.601], [12.776, 10.154, 10.838], [2.131, 7.45, 3.284], [5.316, 10.152, 6.328], [7.81, 7.025, 6.421], [1.495, 0.604, 1.211], [6.348, 1.754, 9.12], [3.86, 8.832, 10.643], [12.893, 0.665, 11.426], [3.455, 2.988, 12.094], [5.721, 8.015, 3.227], [11.957, 2.08, 7.992], [8.897, 9.389, 0.369], [2.239, 11.42, 4.278], [12.319, 9.83, 6.951], [8.729, 10.099, 4.094], [5.0, 12.934, 1.244], [6.586, 3.204, 1.381], [9.503, 6.649, 3.035], [7.708, 11.878, 11.153]]}}, "structure_relaxed_by_dft": {"cubic_cell_side_angstrom": 13.164, "positions_angstrom": {"As": [[12.748, 4.833, 3.659], [4.932, 4.643, 4.996], [10.041, 13.047, 5.559], [12.012, 11.351, 2.154], [0.41, 6.781, 4.889], [1.927, 1.725, 6.158], [7.069, 7.695, 8.918], [12.504, 8.989, 2.635], [12.69, 7.757, 0.562], [3.753, 8.26, 6.75], [3.633, 0.575, 4.815], [10.836, 8.448, 10.049], [7.562, 12.956, 5.911], [2.986, 6.682, 9.878]], "Ge": [[4.134, 6.993, 4.686], [3.063, 12.308, 0.44], [9.51, 1.987, 4.365], [9.649, 11.547, 12.849], [0.62, 12.585, 3.431], [1.769, 0.348, 10.047], [6.587, 5.961, 0.473], [9.578, 2.935, 7.608], [4.896, 6.735, 8.304], [3.426, 1.88, 2.564], [11.565, 7.745, 6.356], [10.649, 8.04, 3.957], [2.967, 2.535, 9.532], [9.971, 11.793, 3.447], [7.067, 8.754, 5.262], [4.123, 5.375, 11.663], [12.255, 2.805, 10.169], [10.583, 7.963, 12.467], [7.164, 1.344, 11.373], [0.853, 9.698, 8.308], [8.507, 1.721, 1.194], [2.586, 3.948, 5.175], [10.791, 4.909, 10.472], [4.55, 9.045, 12.86], [8.148, 0.966, 8.055], [9.222, 12.402, 9.535], [6.389, 10.141, 8.848], [11.8, 5.518, 1.416], [5.515, 2.217, 13.092], [11.807, 12.274, 9.075]], "Se": [[3.52, 12.42, 11.296], [5.25, 4.533, 7.368], [9.596, 5.737, 12.338], [13.116, 1.265, 4.812], [3.983, 6.706, 0.507], [8.969, 4.727, 9.0], [2.587, 10.116, 0.984], [1.108, 4.0, 10.057], [1.785, 4.196, 2.94], [9.344, 2.002, 11.949], [8.665, 10.652, 7.978], [1.507, 12.165, 8.096], [9.792, 4.015, 5.529], [12.405, 6.607, 9.872], [7.136, 1.653, 4.34], [6.394, 5.068, 11.297], [1.594, 5.644, 6.62], [10.669, 2.126, 2.296], [8.354, 12.321, 1.74], [12.523, 10.158, 10.463], [2.178, 7.789, 3.557], [5.416, 10.067, 6.467], [8.035, 7.221, 6.785], [1.448, 0.699, 1.441], [6.241, 1.766, 9.233], [3.525, 8.897, 10.571], [12.674, 0.503, 11.161], [3.36, 2.991, 12.156], [5.896, 7.924, 3.362], [11.834, 2.189, 7.932], [8.789, 9.252, 0.092], [2.552, 11.66, 4.444], [12.299, 10.058, 6.514], [8.777, 9.648, 3.657], [5.085, 0.19, 1.337], [6.062, 3.816, 1.623], [9.789, 6.222, 2.727], [7.476, 12.089, 11.381]]}}, "run_times": ["a learned potential's quench at 0.5 K/ps in LAMMPS, 4 melts to a run, 4 runs (400 atoms): 6,280 to 6,786 s each on 4 vCPUs (AMD EPYC).", "a learned potential's quench of 6 small cells in LAMMPS (81 atoms): 283 s on 4 vCPUs (AMD EPYC).", "r²SCAN-D3 relaxation, 6 runs (81 to 83 atoms): 111 to 457 s each on 16 vCPUs (AMD EPYC, Intel Xeon).", "r²SCAN-D3 single point, 6 runs (81 to 83 atoms): 11 to 26 s each on 16 vCPUs (AMD EPYC, Intel Xeon).", "HSE06 single point, 6 runs (81 to 83 atoms): 32 to 106 s each on 16 vCPUs (AMD EPYC, Intel Xeon)."]}